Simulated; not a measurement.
{"formula": "Cd2P2O7·2H2O", "space_group": "P-1", "property": "band gap", "method": {"name": "HSE06, without phonons or spin–orbit coupling, but for the values that name the coupling", "program": "dft", "known_error": "In our tests on crystals other than halides to which it gave 4 to 6 eV, HSE06 missed 14 measured band gaps by 0.4 eV on average, nearly always too narrow, and 28 edges of absorption by as much, either way."}, "notes": ["Coordinates of k are in the reciprocal axes of the conventional cell."], "structure": {"cell": {"a": 6.591, "b": 7.322, "c": 8.018, "alpha": 84.87, "beta": 76.38, "gamma": 72.57}, "sites": [["Cd", "2i", 0.1967, 0.2415, 0.0144], ["Cd", "2i", 0.2477, 0.6367, 0.2519], ["H", "2i", 0.1577, 0.2786, 0.5192], ["H", "2i", 0.1745, 0.0479, 0.356], ["H", "2i", 0.178, 0.101, 0.6428], ["H", "2i", 0.4078, 0.9794, 0.243], ["P", "2i", 0.2335, 0.5167, 0.6851], ["P", "2i", 0.3261, 0.7943, 0.8561], ["O", "2i", 0.0021, 0.5327, 0.7888], ["O", "2i", 0.091, 0.1747, 0.5622], ["O", "2i", 0.1471, 0.7647, 0.007], ["O", "2i", 0.2548, 0.9919, 0.2441], ["O", "2i", 0.2618, 0.4756, 0.4991], ["O", "2i", 0.2736, 0.724, 0.6896], ["O", "2i", 0.3145, 0.0045, 0.8163], ["O", "2i", 0.3949, 0.3717, 0.7753], ["O", "2i", 0.448, 0.3236, 0.1259]], "relaxed_in": "r²SCAN", "starting_structure": "a guess, made by putting other elements into another crystal's structure, and relaxing or resizing it with learned potentials"}, "values": {"band_gap_eV": 5.29, "gap_type": "indirect", "valence_top_at": "zone-boundary point k = (0.5, 0.5, 0.5)", "conduction_bottom_at": "Γ", "least_direct_gap_eV": 5.36, "least_direct_gap_at": "Γ", "band_gap_with_spin_orbit_eV": 5.29}, "ground_state": {"method": "r²SCAN", "program": "dft", "energy_above_hull_meV_per_atom": 0, "band_gap_eV": 4.09, "magnetic_order": "none"}, "notes_on_the_results": {"notes": ["Spin–orbit coupling doesn't change the gap in r²SCAN on this structure, and so is taken not to change HSE06's."]}, "run_times": {"this_property": ["HSE06 single point with band energies (34 atoms, 18 k-points, bands at 6 k-points): 33 s on 16 vCPUs (Intel Xeon).", "r²SCAN+SOC single point with band energies (34 atoms, 36 k-points, with a search for the band edges over many further k-points): 37 s on 16 vCPUs (Intel Xeon).", "Together these used 19 vCPU-minutes.", "Of these, the runs added for a study of the band edges with spin–orbit coupling (methods run: r²SCAN+SOC) used 9.9 vCPU-minutes.", "A calculation may also rest on runs that weren't added for it."]}}